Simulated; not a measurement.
{"series": "added HF, on bare amorphous InGaZnO₄", "what_changes": "the coverage", "about": "These values are gathered from the members' own records, and the series may have further members that aren't given here. A pair of members is compared in the methods that have both. The methods disagree on it if two put it in opposite orders, each by more than any stated margin, and it's otherwise too close to tell if one is within that margin. Signs are counted likewise. A percentage is null where the mean size is within the margin. Agreement between methods doesn't show that they're right.", "quantities": [{"quantity": "the mean energy of HF(g) → HF(surface, split or whole), in eV", "methods_and_checks": ["r²SCAN+rVV10, on the lowest structures that a search on learned potentials and DFT's relaxations found. A mean or a change counts from the starting surface. RPBE, rev-vdW-DF2 and HSE06 are single points on the r²SCAN+rVV10 structures and lattice, and of those only rev-vdW-DF2 has dispersion. The cell keeps the untreated lattice, so a modified layer can be strained. Energies have no zero-point, thermal or spin–orbit terms, and none is a barrier. These values haven't been checked against measurements."], "members": [{"member": "0.9 per nm²", "note": "Back bonds broken in the cell: 0. Added atoms that lie beneath a neighbour, other than H on N, O or a halogen: 1. Still whole: 0 of the 1 HF.", "r²SCAN+rVV10": -2.03, "RPBE": -0.96, "rev-vdW-DF2": -1.64, "HSE06": -1.51}, {"member": "1.7 per nm²", "note": "Back bonds broken in the cell: 1. Added atoms that lie beneath a neighbour, other than H on N, O or a halogen: 1. Still whole: 0 of the 2 HF. A structure with no broken back bond, and no added atom beneath a neighbour, is within 0.01 eV for each added atom, which is too near to rank.", "r²SCAN+rVV10": -1.96, "RPBE": -1.16, "rev-vdW-DF2": -1.61, "HSE06": -1.64}, {"member": "3.4 per nm²", "note": "Back bonds broken in the cell: 10. Added atoms that lie beneath a neighbour, other than H on N, O or a halogen: 0. Atoms other than H, N, O, S and halogens that lie over 1.2 Å from the starting places that they best match: 1 Zn (up to 1.5 Å). Still whole: 0 of the 4 HF. New bonds among the surface's own atoms: 4 In–O, 3 Ga–O and 2 Zn–O.", "r²SCAN+rVV10": -2.02, "RPBE": -1.31, "rev-vdW-DF2": -1.73, "HSE06": -1.69}, {"member": "6.0 per nm²", "note": "Back bonds broken in the cell: 6. Added atoms that lie beneath a neighbour, other than H on N, O or a halogen: 2. Atoms other than H, N, O, S and halogens that lie over 1.2 Å from the starting places that they best match: 2 Zn (up to 2.0 Å). Still whole: 0 of the 7 HF. New bonds among the surface's own atoms: 3 Zn–O.", "r²SCAN+rVV10": -1.78, "RPBE": -1.06, "rev-vdW-DF2": -1.47, "HSE06": -1.47}, {"member": "7.7 per nm²", "note": "Back bonds broken in the cell: 7. Added atoms that lie beneath a neighbour, other than H on N, O or a halogen: 2. Still whole: 0 of the 9 HF. New bonds among the surface's own atoms: 3 Zn–O. Formed, and still on the surface: 2 H₂O (2 bonded to an atom of the surface).", "r²SCAN+rVV10": -1.71, "RPBE": -0.96, "rev-vdW-DF2": -1.41, "HSE06": -1.37}, {"member": "12.0 per nm²", "note": "Back bonds broken in the cell: 11. Added atoms that lie beneath a neighbour, other than H on N, O or a halogen: 5. Atoms other than H, N, O, S and halogens that lie over 1.2 Å from the starting places that they best match: 1 Ga (up to 1.4 Å), 1 In (up to 2.9 Å) and 1 Zn (up to 1.2 Å). Still whole: 0 of the 14 HF. New bonds among the surface's own atoms: 1 In–O and 1 Zn–O. Formed, and still on the surface: 3 H₂O (2 bonded to an atom of the surface).", "r²SCAN+rVV10": -1.49, "RPBE": -0.84, "rev-vdW-DF2": -1.24, "HSE06": -1.19}], "agreement": {"margin": 0.03, "all methods": {"on_each_member's_sign": {"agree": 6, "disagree": 0}, "on_each_pair's_order": {"agree": 11, "disagree": 2, "too_close_to_tell": 2}}, "RPBE against r²SCAN+rVV10": {"on_each_member's_sign": {"agree": 6, "disagree": 0}, "on_each_pair's_order": {"agree": 11, "disagree": 2, "too_close_to_tell": 2}, "mean_difference": 0.783, "mean_absolute_difference_as_percent_of_the_mean_size": 42.8, "mean_absolute_difference_in_changes_between_members_as_percent_of_their_mean_size": 63.0}, "rev-vdW-DF2 against r²SCAN+rVV10": {"on_each_member's_sign": {"agree": 6, "disagree": 0}, "on_each_pair's_order": {"agree": 13, "disagree": 0, "too_close_to_tell": 2}, "mean_difference": 0.315, "mean_absolute_difference_as_percent_of_the_mean_size": 17.2, "mean_absolute_difference_in_changes_between_members_as_percent_of_their_mean_size": 23.4}, "HSE06 against r²SCAN+rVV10": {"on_each_member's_sign": {"agree": 6, "disagree": 0}, "on_each_pair's_order": {"agree": 13, "disagree": 1, "too_close_to_tell": 1}, "mean_difference": 0.353, "mean_absolute_difference_as_percent_of_the_mean_size": 19.3, "mean_absolute_difference_in_changes_between_members_as_percent_of_their_mean_size": 31.5}}}, {"quantity": "the rise of the vacuum level over the slab's inside, in eV", "methods_and_checks": ["r²SCAN+rVV10, on the lowest structures that a search on learned potentials and DFT's relaxations found. A mean or a change counts from the starting surface. RPBE, rev-vdW-DF2 and HSE06 are single points on the r²SCAN+rVV10 structures and lattice, and of those only rev-vdW-DF2 has dispersion. The cell keeps the untreated lattice, so a modified layer can be strained. Energies have no zero-point, thermal or spin–orbit terms, and none is a barrier. These values haven't been checked against measurements. A rebuilt layer's shift of levels depends on the structure that its search ended in, which all the methods share. In 76 such layers a second search moved it by a mean 22% (0.24 eV) in r²SCAN+rVV10, and by up to 2 eV, with a change of sign. It moved 78 plain overlayers' shifts by a mean 4%, and seven of those by 0.05 to 0.5 eV."], "members": [{"member": "0.9 per nm²", "r²SCAN+rVV10": -0.58, "RPBE": -0.55, "rev-vdW-DF2": -0.53, "HSE06": -0.63}, {"member": "1.7 per nm²", "r²SCAN+rVV10": -0.52, "RPBE": -0.46, "rev-vdW-DF2": -0.47, "HSE06": -0.54}, {"member": "3.4 per nm²", "r²SCAN+rVV10": -0.14, "RPBE": -0.1, "rev-vdW-DF2": -0.12, "HSE06": -0.12}, {"member": "6.0 per nm²", "r²SCAN+rVV10": -0.83, "RPBE": -0.77, "rev-vdW-DF2": -0.8, "HSE06": -0.83}, {"member": "7.7 per nm²", "r²SCAN+rVV10": -0.36, "RPBE": -0.31, "rev-vdW-DF2": -0.34, "HSE06": -0.33}, {"member": "12.0 per nm²", "r²SCAN+rVV10": 0.92, "RPBE": 0.92, "rev-vdW-DF2": 0.86, "HSE06": 1.01}], "agreement": {"margin": 0.03, "all methods": {"on_each_member's_sign": {"agree": 6, "disagree": 0}, "on_each_pair's_order": {"agree": 15, "disagree": 0}}, "RPBE against r²SCAN+rVV10": {"on_each_member's_sign": {"agree": 6, "disagree": 0}, "on_each_pair's_order": {"agree": 15, "disagree": 0}, "mean_difference": 0.04, "mean_absolute_difference_as_percent_of_the_mean_size": 7.2, "mean_absolute_difference_in_changes_between_members_as_percent_of_their_mean_size": 3.9}, "rev-vdW-DF2 against r²SCAN+rVV10": {"on_each_member's_sign": {"agree": 6, "disagree": 0}, "on_each_pair's_order": {"agree": 15, "disagree": 0}, "mean_difference": 0.0183, "mean_absolute_difference_as_percent_of_the_mean_size": 6.9, "mean_absolute_difference_in_changes_between_members_as_percent_of_their_mean_size": 6.4}, "HSE06 against r²SCAN+rVV10": {"on_each_member's_sign": {"agree": 6, "disagree": 0}, "on_each_pair's_order": {"agree": 15, "disagree": 0}, "mean_difference": 0.0117, "mean_absolute_difference_as_percent_of_the_mean_size": 6.3, "mean_absolute_difference_in_changes_between_members_as_percent_of_their_mean_size": 8.5}}}, {"quantity": "the energy to take off ZnF₂(g), in eV", "methods_and_checks": ["r²SCAN+rVV10. Each value is one local removal from the lowest structure that a search found, with ligands from within 5 Å. What stays behind was only relaxed, so a value is an upper bound, and can jump by several eV between members with the atom that was within reach and how well its hole heals. All the methods share those structures, so their agreement doesn't make such a jump a trend in etching. None has been checked against a measurement. RPBE, rev-vdW-DF2 and HSE06 are single points on the r²SCAN+rVV10 structures and lattice, and of those only rev-vdW-DF2 has dispersion. The cell keeps the untreated lattice, so a modified layer can be strained. Energies have no zero-point, thermal or spin–orbit terms, and none is a barrier."], "members": [{"member": "1.7 per nm²", "note": "Bonds cut: 3 Zn–O, 1 In–F and 2 Ga–F. It had 1 of its 2 ligands, and took 1 from other atoms. With the rest in its lowest known form it would be 3.98 eV in r²SCAN+rVV10.", "r²SCAN+rVV10": 5.31, "RPBE": 3.08, "rev-vdW-DF2": 4.3, "HSE06": 4.54}, {"member": "3.4 per nm²", "note": "Bonds cut: 3 Zn–O, 1 In–F and 1 Zn–F. It had 1 of its 2 ligands, and took 1 from other atoms.", "r²SCAN+rVV10": 4.2, "RPBE": 2.84, "rev-vdW-DF2": 3.58, "HSE06": 3.66}, {"member": "6.0 per nm²", "note": "Bonds cut: 3 In–F, 2 Zn–F and 4 Zn–O. It had none of its 2 ligands, and took 2 from other atoms.", "r²SCAN+rVV10": 4.33, "RPBE": 2.78, "rev-vdW-DF2": 3.55, "HSE06": 3.81}, {"member": "7.7 per nm²", "note": "Bonds cut: 3 Zn–O, 2 In–F and 1 Ga–F. It had 2 of its 2 ligands already.", "r²SCAN+rVV10": 4.03, "RPBE": 1.68, "rev-vdW-DF2": 3.03, "HSE06": 3.11}, {"member": "12.0 per nm²", "note": "Bonds cut: 2 Zn–O, 1 Zn–F and 1 Ga–F. It had 2 of its 2 ligands, but by the net change it left 1 of those behind, and took 1 from other atoms.", "r²SCAN+rVV10": 3.66, "RPBE": 1.24, "rev-vdW-DF2": 2.85, "HSE06": 2.63}], "agreement": {"margin": 0.03, "all methods": {"on_each_member's_sign": {"agree": 5, "disagree": 0}, "on_each_pair's_order": {"agree": 9, "disagree": 1}}, "RPBE against r²SCAN+rVV10": {"on_each_member's_sign": {"agree": 5, "disagree": 0}, "on_each_pair's_order": {"agree": 9, "disagree": 1}, "mean_difference": -1.98, "mean_absolute_difference_as_percent_of_the_mean_size": 46.0, "mean_absolute_difference_in_changes_between_members_as_percent_of_their_mean_size": 81.1}, "rev-vdW-DF2 against r²SCAN+rVV10": {"on_each_member's_sign": {"agree": 5, "disagree": 0}, "on_each_pair's_order": {"agree": 9, "disagree": 0, "too_close_to_tell": 1}, "mean_difference": -0.844, "mean_absolute_difference_as_percent_of_the_mean_size": 19.6, "mean_absolute_difference_in_changes_between_members_as_percent_of_their_mean_size": 27.8}, "HSE06 against r²SCAN+rVV10": {"on_each_member's_sign": {"agree": 5, "disagree": 0}, "on_each_pair's_order": {"agree": 10, "disagree": 0}, "mean_difference": -0.756, "mean_absolute_difference_as_percent_of_the_mean_size": 17.6, "mean_absolute_difference_in_changes_between_members_as_percent_of_their_mean_size": 38.9}}}, {"quantity": "the energy to take off H₂O(g), in eV", "methods_and_checks": ["r²SCAN+rVV10. Each value is one local removal from the lowest structure that a search found, with ligands from within 5 Å. What stays behind was only relaxed, so a value is an upper bound, and can jump by several eV between members with the atom that was within reach and how well its hole heals. All the methods share those structures, so their agreement doesn't make such a jump a trend in etching. None has been checked against a measurement. RPBE, rev-vdW-DF2 and HSE06 are single points on the r²SCAN+rVV10 structures and lattice, and of those only rev-vdW-DF2 has dispersion. The cell keeps the untreated lattice, so a modified layer can be strained. Energies have no zero-point, thermal or spin–orbit terms, and none is a barrier."], "members": [{"member": "1.7 per nm²", "note": "Bonds cut: 1 Zn–O, 2 Ga–O and 2 O–H. It had none of its 2 ligands, and took 2 from other atoms. With the rest in its lowest known form it would be 1.72 eV in r²SCAN+rVV10.", "r²SCAN+rVV10": 2.86, "RPBE": 2.07, "rev-vdW-DF2": 2.48, "HSE06": 2.72}, {"member": "3.4 per nm²", "note": "Bonds cut: 1 In–O, 1 Ga–O and 1 O–H. It had 1 of its 2 ligands, and took 1 from other atoms. With the rest in its lowest known form it would be 1.96 eV in r²SCAN+rVV10.", "r²SCAN+rVV10": 2.3, "RPBE": 1.56, "rev-vdW-DF2": 2.03, "HSE06": 1.97}, {"member": "6.0 per nm²", "note": "Bonds cut: 1 In–O, 1 Ga–O and 1 O–H. It had 1 of its 2 ligands, and took 1 from other atoms.", "r²SCAN+rVV10": 1.56, "RPBE": 0.94, "rev-vdW-DF2": 1.3, "HSE06": 1.39}, {"member": "7.7 per nm²", "note": "Bonds cut: 1 Zn–O. It had 2 of its 2 ligands already.", "r²SCAN+rVV10": 1.19, "RPBE": 0.39, "rev-vdW-DF2": 1.02, "HSE06": 0.79}, {"member": "12.0 per nm²", "note": "Bonds cut: none. It had 2 of its 2 ligands already.", "r²SCAN+rVV10": 1.16, "RPBE": 0.47, "rev-vdW-DF2": 1.01, "HSE06": 0.85}], "agreement": {"margin": 0.03, "all methods": {"on_each_member's_sign": {"agree": 5, "disagree": 0}, "on_each_pair's_order": {"agree": 9, "disagree": 0, "too_close_to_tell": 1}}, "RPBE against r²SCAN+rVV10": {"on_each_member's_sign": {"agree": 5, "disagree": 0}, "on_each_pair's_order": {"agree": 9, "disagree": 0, "too_close_to_tell": 1}, "mean_difference": -0.728, "mean_absolute_difference_as_percent_of_the_mean_size": 40.1, "mean_absolute_difference_in_changes_between_members_as_percent_of_their_mean_size": 10.2}, "rev-vdW-DF2 against r²SCAN+rVV10": {"on_each_member's_sign": {"agree": 5, "disagree": 0}, "on_each_pair's_order": {"agree": 9, "disagree": 0, "too_close_to_tell": 1}, "mean_difference": -0.246, "mean_absolute_difference_as_percent_of_the_mean_size": 13.6, "mean_absolute_difference_in_changes_between_members_as_percent_of_their_mean_size": 12.4}, "HSE06 against r²SCAN+rVV10": {"on_each_member's_sign": {"agree": 5, "disagree": 0}, "on_each_pair's_order": {"agree": 9, "disagree": 0, "too_close_to_tell": 1}, "mean_difference": -0.27, "mean_absolute_difference_as_percent_of_the_mean_size": 14.9, "mean_absolute_difference_in_changes_between_members_as_percent_of_their_mean_size": 15.1}}}, {"quantity": "the energy to take off InF₃(g), in eV", "methods_and_checks": ["r²SCAN+rVV10. Each value is one local removal from the lowest structure that a search found, with ligands from within 5 Å. What stays behind was only relaxed, so a value is an upper bound, and can jump by several eV between members with the atom that was within reach and how well its hole heals. All the methods share those structures, so their agreement doesn't make such a jump a trend in etching. None has been checked against a measurement. RPBE, rev-vdW-DF2 and HSE06 are single points on the r²SCAN+rVV10 structures and lattice, and of those only rev-vdW-DF2 has dispersion. The cell keeps the untreated lattice, so a modified layer can be strained. Energies have no zero-point, thermal or spin–orbit terms, and none is a barrier."], "members": [{"member": "3.4 per nm²", "note": "Bonds cut: 4 In–O, 1 Ga–F and 2 Zn–F. It had 2 of its 3 ligands, and took 1 from other atoms.", "r²SCAN+rVV10": 6.29, "RPBE": 4.02, "rev-vdW-DF2": 5.34, "HSE06": 5.38}, {"member": "6.0 per nm²", "note": "Bonds cut: 3 In–O, 1 In–F and 2 Zn–F. It had 3 of its 3 ligands already.", "r²SCAN+rVV10": 4.99, "RPBE": 2.52, "rev-vdW-DF2": 3.96, "HSE06": 3.83}, {"member": "7.7 per nm²", "note": "Bonds cut: 3 In–O, 1 In–F, 1 Ga–F and 1 Zn–F. It had 3 of its 3 ligands already.", "r²SCAN+rVV10": 5.25, "RPBE": 2.4, "rev-vdW-DF2": 4.15, "HSE06": 3.92}, {"member": "12.0 per nm²", "note": "Bonds cut: 3 In–O, 2 Zn–F and 1 Ga–F. It had 3 of its 3 ligands already.", "r²SCAN+rVV10": 4.93, "RPBE": 2.51, "rev-vdW-DF2": 3.96, "HSE06": 3.84}], "agreement": {"margin": 0.03, "all methods": {"on_each_member's_sign": {"agree": 4, "disagree": 0}, "on_each_pair's_order": {"agree": 3, "disagree": 2, "too_close_to_tell": 1}}, "RPBE against r²SCAN+rVV10": {"on_each_member's_sign": {"agree": 4, "disagree": 0}, "on_each_pair's_order": {"agree": 3, "disagree": 2, "too_close_to_tell": 1}, "mean_difference": -2.5, "mean_absolute_difference_as_percent_of_the_mean_size": 46.6, "mean_absolute_difference_in_changes_between_members_as_percent_of_their_mean_size": 41.2}, "rev-vdW-DF2 against r²SCAN+rVV10": {"on_each_member's_sign": {"agree": 4, "disagree": 0}, "on_each_pair's_order": {"agree": 5, "disagree": 0, "too_close_to_tell": 1}, "mean_difference": -1.01, "mean_absolute_difference_as_percent_of_the_mean_size": 18.9, "mean_absolute_difference_in_changes_between_members_as_percent_of_their_mean_size": 11.8}, "HSE06 against r²SCAN+rVV10": {"on_each_member's_sign": {"agree": 4, "disagree": 0}, "on_each_pair's_order": {"agree": 5, "disagree": 0, "too_close_to_tell": 1}, "mean_difference": -1.12, "mean_absolute_difference_as_percent_of_the_mean_size": 20.9, "mean_absolute_difference_in_changes_between_members_as_percent_of_their_mean_size": 30.6}}}, {"quantity": "the energy to take off GaF₃(g), in eV", "methods_and_checks": ["r²SCAN+rVV10. Each value is one local removal from the lowest structure that a search found, with ligands from within 5 Å. What stays behind was only relaxed, so a value is an upper bound, and can jump by several eV between members with the atom that was within reach and how well its hole heals. All the methods share those structures, so their agreement doesn't make such a jump a trend in etching. None has been checked against a measurement. RPBE, rev-vdW-DF2 and HSE06 are single points on the r²SCAN+rVV10 structures and lattice, and of those only rev-vdW-DF2 has dispersion. The cell keeps the untreated lattice, so a modified layer can be strained. Energies have no zero-point, thermal or spin–orbit terms, and none is a barrier."], "members": [{"member": "3.4 per nm²", "note": "Bonds cut: 3 Ga–O, 1 Ga–F and 2 In–F. It had 1 of its 3 ligands, and took 2 from other atoms. With the rest in its lowest known form it would be 4.88 eV in r²SCAN+rVV10.", "r²SCAN+rVV10": 6.82, "RPBE": 4.38, "rev-vdW-DF2": 5.83, "HSE06": 5.82}, {"member": "6.0 per nm²", "note": "Bonds cut: 2 In–F, 1 Zn–F, 4 Ga–O and 2 Ga–F. It had 1 of its 3 ligands, and took 2 from other atoms.", "r²SCAN+rVV10": 4.76, "RPBE": 2.61, "rev-vdW-DF2": 3.84, "HSE06": 3.95}, {"member": "7.7 per nm²", "note": "Bonds cut: 3 Ga–O, 4 Ga–F and 2 Zn–F. It had 2 of its 3 ligands, but by the net change it left 1 of those behind, and took 2 from other atoms.", "r²SCAN+rVV10": 4.16, "RPBE": 1.85, "rev-vdW-DF2": 3.31, "HSE06": 3.15}, {"member": "12.0 per nm²", "note": "Bonds cut: 3 Ga–O, 1 In–F and 1 Zn–F. It had 3 of its 3 ligands already.", "r²SCAN+rVV10": 4.12, "RPBE": 1.81, "rev-vdW-DF2": 3.34, "HSE06": 3.04}], "agreement": {"margin": 0.03, "all methods": {"on_each_member's_sign": {"agree": 4, "disagree": 0}, "on_each_pair's_order": {"agree": 5, "disagree": 0, "too_close_to_tell": 1}}, "RPBE against r²SCAN+rVV10": {"on_each_member's_sign": {"agree": 4, "disagree": 0}, "on_each_pair's_order": {"agree": 6, "disagree": 0}, "mean_difference": -2.3, "mean_absolute_difference_as_percent_of_the_mean_size": 46.4, "mean_absolute_difference_in_changes_between_members_as_percent_of_their_mean_size": 10.0}, "rev-vdW-DF2 against r²SCAN+rVV10": {"on_each_member's_sign": {"agree": 4, "disagree": 0}, "on_each_pair's_order": {"agree": 5, "disagree": 0, "too_close_to_tell": 1}, "mean_difference": -0.885, "mean_absolute_difference_as_percent_of_the_mean_size": 17.8, "mean_absolute_difference_in_changes_between_members_as_percent_of_their_mean_size": 8.0}, "HSE06 against r²SCAN+rVV10": {"on_each_member's_sign": {"agree": 4, "disagree": 0}, "on_each_pair's_order": {"agree": 6, "disagree": 0}, "mean_difference": -0.975, "mean_absolute_difference_as_percent_of_the_mean_size": 19.6, "mean_absolute_difference_in_changes_between_members_as_percent_of_their_mean_size": 9.4}}}]}